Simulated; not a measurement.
{"interface": "coincidence interface of C54 TiSi2(001) with two sheets of graphene", "series": ["Clean interfaces of C54 TiSi2(001) with liners and caps", "Clean interfaces of conductors with two sheets of graphene"], "method": "Plane-wave PAW r²SCAN+rVV10 in our DFT code, at 0 K, with a smooth cutoff centred on 390 eV. The cell is a superlattice of 111 atoms and 59 Å², with no vacuum. The wire, TiSi2, has its own lattice, and its partner is strained to fit. The atoms and the period were relaxed with 3×3 k-points in the plane and 0.25 eV of Gaussian smearing. The works are from single points with 5×5 k-points and 0.2 eV, extrapolated to no smearing, each with a search for lower electronic states, magnetic ones included. The superlattice's k-points are staggered along z on purpose, for which our DFT code can warn of an asymmetric mesh. A parted cell has 13 Å of vacuum and a dipole correction, and was shaken and relaxed, with the atoms at the superlattice's second interface held. No reconstruction of a bare face was searched for. r²SCAN, rev-vdW-DF2 and RPBE+D4 are single points on those structures, scaled to their own volumes of TiSi2.", "search": "The learned potentials PET-MAD-XS and PET-MAD proposed forms of a slab, in three independent searches. They made 78 relaxations and 176 short anneals, over translations of one crystal and over the number of TiSi2 formula units at the interface. DFT's low forms then had 40 anneals of 20 ps on another learned potential. The orientation and the partner's termination were chosen, and not searched. The interface was kept sharp, so mixing and reaction weren't tried. The wire's termination was chosen too, and it kept its formula, though a real interface may be richer in one of its elements. r²SCAN+rVV10 relaxed 35 of the forms. The lowest (on the finer mesh, where several were close), or a more symmetric one within 0.03 eV of it, was closed into the superlattice, whose second interface is as cut. That was relaxed again when shaken. Nothing there was over 0.05 eV lower.", "known_errors": "On the same structures of nine interfaces with small repeats and no magnetic metal, two of them with compound wires, VASP's r²SCAN (with rVV10 for one), on other k-points, gave works of separation within 0.05 J/m², and within 1.4%, of our DFT code's. In 12 interfaces with elemental wires that were drawn at random, and in five on SiO2, further anneals of twice the length, from another seed, found no form over 0.05 eV lower. No conductor's thickness was tested. A real liner is often amorphous, off its formula, oxidised or mixed with the wire, and a small cell has no widely spaced misfit dislocations.", "lab_check": "This sort missed its lab check, of works of adhesion. Differences between pairs were off by 1.35 J/m², or 143% of their measured size. Ours was the weakest of the one to three interfaces that we calculated for a pair. Those are at 0 K, and their bare faces can be far more reactive than real ones, while most measurements were made hot.", "doubts": ["The partner is strained by up to 3.4%, which a thick film wouldn't be.", "Some of these results are doubtful; see the notes after them."], "works": {"about": "The work of adhesion parts the two materials, and leaves a perfect face of TiSi2, for which any atoms come from or go to its bulk. Where the interface had moved the partner's atoms far, its face was also relaxed as cut, and the lower one counts. The work of separation leaves each face with the atoms that it had at the interface, in the nearest minimum, which needn't be their lowest. The last work parts the wire itself, and leaves its 9 nearest atoms in the cell on the partner, in the nearest minimum. The cut just behind its first, partial layer wasn't tried, and may be weaker.", "work_of_adhesion_J_m2": {"r²SCAN+rVV10": 0.44, "r²SCAN": 0.07, "rev-vdW-DF2": 0.43, "RPBE+D4": 0.33}, "work_of_parting_within_the_wire_J_m2": {"r²SCAN+rVV10": 3.76, "r²SCAN": 3.36, "rev-vdW-DF2": 3.53, "RPBE+D4": 4.19}, "weaker_cut_by_the_works_of_separation_and_of_parting": {"between the materials": ["r²SCAN+rVV10", "r²SCAN", "rev-vdW-DF2", "RPBE+D4"]}}, "r²SCAN+rVV10": {"surface_cells_of_wire_and_partner": [1, 4], "angle_between_their_shortest_lattice_vectors_deg": 0.1, "wire_strain_percent": 0, "partner_principal_strains_percent": [-2.8, -3.4], "wire_thickness_A": 16.0, "partner_thickness_A": 6.6, "wire_atoms_in_a_full_layer": 9, "wire_atoms_added_at_the_interface": 0, "wires_outer_layers": [{"atoms": 1, "spacing_from_the_partners_first_layer_A": 2.15}, {"atoms": 8, "spacing_from_the_partners_first_layer_A": 3.26}], "pairs_across_the_interface": {"Si-C": {"shortest_A": 3.19}, "Ti-C": {"shortest_A": 2.44, "within_2.83_A": {"pairs_per_nm2": 10.2, "mean_A": 2.48}}}, "layers": {"the wire's first layer": {"Ti": {"atoms": 1, "bader_charge_e": 1.29, "range_of_heights_A": 0.0}}, "the wire's second layer": {"Si": {"atoms": 6, "bader_charge_e": -0.58, "range_of_heights_A": 0.41}, "Ti": {"atoms": 2, "bader_charge_e": 1.25, "range_of_heights_A": 0.04}}, "the partner's first layer": {"C": {"atoms": 24, "bader_charge_e": -0.03, "range_of_heights_A": 0.34}}, "the wire's middle": {"Si": {"atoms": 6, "bader_charge_e": -0.62}, "Ti": {"atoms": 3, "bader_charge_e": 1.24}}}, "work_functions_of_the_bare_faces_eV": {"wire": 3.77}, "sum_of_the_sizes_of_the_atoms_moments_muB": {"joined": 0.0, "parted between the materials": 0.0, "parted within the wire": 1.0}, "with_more_or_fewer_of_the_wires_atoms": {"about": "These are on the relaxations' mesh, with atoms taken from or given to bulk TiSi2. The search's slabs have only about 8 Å of the wire, with a free face, and could slide and rebuild.", "lowest_slab_found_by_atoms_added_eV": {"-6": 0.82, "-3": 0.94, "0": 0.0, "+3": 0.9, "+6": 0.25, "+9": 1.78}}}, "structure": {"about": "The superlattice's repeat, relaxed in r²SCAN+rVV10, in Å. The interface is at z = 11.32, with the wire below it, and x is the wire's [110].", "cell": [[7.103, 4.125, 0.0], [-7.145, 4.125, 0.0], [0.772, -0.391, 22.646]], "atoms": ["Ti 0.772 0.835 1.180", "Si -4.026 3.579 1.180", "Ti -1.624 4.960 1.183", "Si 3.174 2.216 1.183", "Si 0.720 3.581 1.185", "Ti 3.125 4.962 1.185", "Si 0.778 6.345 1.185", "Si -1.572 2.214 1.186", "Si 5.476 3.578 1.191", "Ti -2.798 2.894 3.295", "Ti 1.950 2.911 3.299", "Si -5.150 4.291 3.299", "Si -2.844 5.627 3.303", "Si -0.442 1.506 3.305", "Si 4.348 4.294 3.305", "Si 1.902 5.636 3.307", "Si -0.403 4.296 3.309", "Ti -0.446 7.021 3.318", "Si 1.918 1.520 5.395", "Si -2.753 4.282 5.406", "Ti 4.329 2.901 5.415", "Ti -0.435 2.894 5.420", "Ti 1.928 7.030 5.433", "Si 4.273 5.621 5.443", "Si 6.692 4.288 5.447", "Si 1.960 4.317 5.450", "Si -0.447 5.629 5.471", "Si 3.078 3.446 7.514", "Ti -3.980 4.987 7.519", "Si -6.289 3.722 7.526", "Si -1.686 6.274 7.527", "Si 0.766 2.258 7.540", "Si -3.908 2.380 7.552", "Si -1.620 3.507 7.583", "Ti 5.480 4.922 7.611", "Ti 0.764 4.997 7.661", "Si 3.092 4.964 9.356", "Si -0.308 6.952 9.368", "Si 0.642 3.459 9.628", "Ti -1.695 4.882 9.705", "Si 3.208 2.161 9.741", "Ti 0.798 0.957 9.744", "Si -4.115 3.794 9.760", "Si -1.569 2.245 9.764", "Ti 5.034 3.960 10.738", "C -2.032 6.599 12.717", "C -0.839 7.286 12.742", "C 6.295 4.539 12.747", "C -2.027 5.216 12.760", "C -0.832 4.535 12.786", "C 0.384 1.105 12.824", "C 3.919 3.165 12.836", "C 5.099 5.231 12.837", "C 0.353 6.598 12.849", "C 0.357 5.228 12.854", "C -0.826 3.164 12.869", "C 0.368 2.477 12.891", "C 3.912 4.541 12.906", "C -2.011 2.483 12.914", "C -3.205 4.538 12.942", "C -5.580 4.539 12.944", "C 2.735 2.473 12.952", "C 1.551 3.164 12.964", "C 1.541 4.541 12.970", "C 1.527 7.286 12.982", "C -4.396 5.229 12.986", "C -3.197 3.166 13.014", "C 2.721 5.231 13.017", "C 2.717 6.601 13.057", "C 6.300 3.184 16.144", "C -0.837 5.934 16.155", "C 5.109 3.873 16.162", "C 7.485 3.872 16.178", "C -0.817 1.809 16.179", "C 5.100 5.247 16.180", "C -2.023 5.246 16.186", "C 0.373 1.120 16.191", "C -0.826 3.184 16.191", "C 0.351 5.247 16.192", "C 3.924 3.184 16.204", "C -2.015 3.872 16.206", "C 0.360 3.873 16.208", "C 3.932 1.809 16.219", "C 1.558 1.809 16.234", "C 2.735 3.872 16.236", "C 1.550 3.184 16.238", "C 3.912 5.934 16.238", "C 1.527 7.309 16.238", "C 1.536 5.935 16.239", "C 2.747 1.121 16.250", "C 2.726 5.246 16.253", "C -3.199 3.184 16.254", "C -4.390 3.873 16.267", "Ti 2.700 6.632 19.547", "Ti 0.351 2.510 19.553", "Ti 5.094 2.506 19.554", "Si 7.571 3.850 19.591", "Si 4.976 5.291 19.595", "Si 0.211 5.307 19.597", "Si -1.908 3.836 19.601", "Si 2.838 3.839 19.601", "Si 2.602 1.173 19.602", "Ti -3.226 4.570 21.661", "Ti 1.523 4.571 21.661", "Ti 6.273 4.567 21.672", "Si 3.907 5.962 21.702", "Si 1.492 7.301 21.702", "Si -0.857 3.171 21.709", "Si -0.844 5.967 21.709", "Si 1.553 1.843 21.709", "Si 3.890 3.173 21.710"]}, "notes_on_the_results": {"doubts": ["The searches didn't all end on one form, so a lower one may have been missed.", "For the cell that is parted in the wire our DFT code warned of dispersion_reference_change (in RPBE+D4)."]}, "run_times": ["search for the interface's forms with the learned potentials PET-MAD-XS and PET-MAD, 3 runs (84 atoms): 619 to 1,080 s each on 16 vCPUs (AMD EPYC, Intel Xeon).", "r²SCAN+rVV10 relaxation of a bulk crystal, in our DFT code, 2 runs (4 to 24 atoms): 8 to 92 s each on 8 vCPUs (AMD EPYC).", "r²SCAN+rVV10 relaxation, in our DFT code, 13 runs (78 to 93 atoms): 40 to 72 s each on 16 vCPUs (AMD EPYC).", "r²SCAN+rVV10 relaxation, in our DFT code, 25 runs (78 to 111 atoms): 7 to 20 s each on one H200.", "anneals by molecular dynamics, and relaxations with a learned potential, and not DFT, 10 runs (78 to 90 atoms): 316 to 415 s each on one shared H100.", "r²SCAN+rVV10 relaxation, in our DFT code, 3 runs (81 to 111 atoms): 12 to 28 s each on one H100.", "r²SCAN+rVV10 single point, in our DFT code (84 atoms): 10 s on one H100.", "r²SCAN+rVV10 single point, in our DFT code, 9 runs (84 to 111 atoms): 6 to 46 s each on one H200.", "search for the second interface's translation with the learned potential PET-MAD (111 atoms): 301 s on 8 vCPUs (Intel Xeon).", "r²SCAN relaxation of a bulk crystal, in our DFT code (24 atoms): 74 s on 8 vCPUs (AMD EPYC).", "r²SCAN single point, in our DFT code (111 atoms): 22 s on one H100.", "rev-vdW-DF2 relaxation of a bulk crystal, in our DFT code (24 atoms): 85 s on 8 vCPUs (AMD EPYC).", "rev-vdW-DF2 single point, in our DFT code, 2 runs (111 atoms): 18 to 19 s each on one H200.", "RPBE+D4 relaxation of a bulk crystal, in our DFT code (24 atoms): 107 s on 8 vCPUs (AMD EPYC).", "RPBE+D4 single point, in our DFT code, 4 runs (111 atoms): 14 to 17 s each on one H200.", "r²SCAN single point, in our DFT code, 3 runs (111 atoms): 31 to 41 s each on one H200.", "rev-vdW-DF2 single point, in our DFT code, 2 runs (111 atoms): 19 to 20 s each on one H100."]}